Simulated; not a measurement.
{"material": "P4₂/mmc PtS(101) on P-42₁m BaTe₃(001)", "family": "junctions of semiconductors and insulators", "design": {"substrate": "BaTe3", "film": "PtS", "fit": 1}, "method": "One abrupt interface between two stoichiometric slabs in vacuum, at 0 K, with the film strained to the substrate. Indices are on the axes of each space group's standard setting. Each crystal was relaxed beforehand in r²SCAN+rVV10 in VASP. The learned potential PET-MAD ranked its faces and endings, and with D3 chose the arrangement, and but for magnetic metals and some other magnets set the film's thinning and inner displacements and each slab's far face, which DFT holds as they are. r²SCAN+rVV10 in our DFT code (PAW, 480 eV, dipole correction) relaxed up to 6 Å on each side of the interface, and the same atoms of each slab alone, for up to three pairs of endings. The values are those of the pair with the highest work of separation less the cost of its two cuts, which is the potential's less what the bare slabs gain in DFT. Band edges are those of the unstrained bulk crystals in HSE06, plus any spin–orbit shift from r²SCAN in VASP, lined up by the atoms' potentials in each slab's middle, and followed to the interface along any field there.", "check_against_measurements": {"summary": "The valence offsets were compared with published measurements on 103 pairs, whatever face was measured, and the conduction offsets on 40, many of them derived from measured gaps. They were 0.91 and 0.93 eV off (root mean square). Half of the valence offsets were within 0.38 eV, but 19 missed by over 1 eV, and the worst by 3.9 eV. Sorted afterwards, those with a face that is said to be made neutral by a partly filled plane, or with a warning of a field, did no better than predicting no change, and those with a gap of over 6 eV were about 1.2 eV off. The work and the dipole are unchecked. About a fifth of the library was added after this comparison: most of its magnets, ordered alloys and semimetals, every crystal of over 24 atoms, and those with Pr, Nd or a noble gas.", "properties": {"valence offset": {"bar": "missed, with a mean error in a change of 0.92 eV, against a bar of 0.35 and 1.76 for predicting no change", "least_change_taken_as_resolved": "0.95 eV"}, "conduction offset": {"bar": "missed, with a mean error in a change of 0.70 eV, against a bar of 0.35 and 1.42 for predicting no change", "least_change_taken_as_resolved": "0.95 eV"}}}, "warnings": ["Nothing tests how far the two crystals would react in time, or whether this interface could be grown. Other faces, endings or oxygen contents can give very different values."], "caution": "Some of these results are doubtful; see the notes after them.", "substrate": {"formula": "BaTe3", "space_group": "P-42_1m", "lattice_lengths_A": [7.971, 7.971, 4.426], "face": "(001)", "cells_in_the_ending": 1, "outer_planes_before_relaxing": "Te₂, Te at 1.7 Å, Ba₂ at 2.2 Å, Te at 2.7 Å (the cut goes through a plane of Te₄, and leaves it partly filled, with Te₂)", "on_the_relaxed_bare_face": "each element's outermost atom lies at a depth of 0.0 Å for Te and 2.0 Å for Ba", "hse06_gap_eV": 1.38, "r2scan_rvv10_gap_without_spin_orbit_coupling_eV": 1.07, "spin_orbit_coupling_included": true, "bare_ionisation_energy_eV": 6.12, "bare_electron_affinity_eV": 4.74}, "film": {"formula": "PtS", "space_group": "P4_2/mmc", "lattice_lengths_A": [3.476, 3.476, 6.121], "face": "(101)", "cells_in_the_ending": 1, "outer_planes_before_relaxing": "S, Pt₂ at 0.8 Å, S at 1.5 Å", "on_the_relaxed_bare_face": "each element's outermost atom lies at a depth of 0.0 Å for S and 0.7 Å for Pt", "note": "The lattice lengths are the unstrained crystal's, and the bare levels the strained film's.", "hse06_gap_eV": 1.57, "r2scan_rvv10_gap_without_spin_orbit_coupling_eV": 0.8, "spin_orbit_coupling_included": true, "bare_ionisation_energy_eV": 6.02, "bare_electron_affinity_eV": 4.46}, "fit": "5 cells of PtS(101) on 2 of BaTe₃(001), with [1-1-1] along [100], in 127.1 Å² and 240 atoms; the film is strained by +2.5% and +1.3% in the plane and −1.9% along its normal", "values": {"valence_offset_eV": -0.03, "conduction_offset_eV": 0.15, "work_of_separation_J_per_m2": 1.1, "shortest_distance_across_A": 2.55, "interface_dipole_eV": -0.13, "alignment": "between types I and II, as the two valence edges are nearly level"}, "standard_errors": {}, "definitions": {"valence_offset_eV": "The film's valence edge less the substrate's.", "conduction_offset_eV": "The film's conduction edge less the substrate's.", "work_of_separation_J_per_m2": "The energy to part the interface into two relaxed slabs, with the film still strained.", "shortest_distance_across_A": "The shortest distance between an atom of the substrate and one of the film.", "interface_dipole_eV": "How far joining raises the film's levels against the substrate's, from where a common vacuum level puts them."}, "search": ["the learned potential PET-MAD, with D3's dispersion, relaxed 32 placings, and has a work of separation of 1.32 J/m² for this one", "BaTe₃ ends, before relaxing and in one cell of its face, in Te₂, Te at 1.7 Å, Ba₂ at 2.2 Å, Te at 2.7 Å (the cut goes through a plane of Te₄, and leaves it partly filled, with Te₂)", "PtS ends, before relaxing and in one cell of its face, in S, Pt₂ at 0.8 Å, S at 1.5 Å"], "other_endings": [], "bonding": "shortest distance across 2.55 Å (Pt–Te, the film's atom first); contacts within 1.17 times their covalent radii and 0.7 Å of both atoms' shortest: Pt–Te 3.9 per nm² at 2.55–2.62 Å, S–Ba 5.5 per nm² at 3.17–3.57 Å, Pt–Ba 1.6 per nm² at 3.34–3.48 Å", "structure": {"cell_A": [[7.971, 0.0, 0.0], [0.0, 15.942, 0.0], [0.0, 0.0, 60.48]], "symbols": "Te Te Te Ba Ba Te Te Te Te Te Te Ba Ba Te Te Te Te Te Te Ba Ba Te Te Te Te Te Te Ba Ba Te Te Te Te Te Te Ba Ba Te Te Te Te Te Te Ba Ba Te Te Te Te Te Te Ba Ba Te Te Te Te Te Te Ba Ba Te Te Te Te Te Te Ba Ba Te Te Te Te Te Te Ba Ba Te Te Te S Pt Pt S S Pt Pt S S Pt Pt S S Pt Pt S S Pt Pt S S Pt Pt S S Pt Pt S S Pt Pt S S Pt Pt S S Pt Pt S S Pt Pt S S Pt Pt S S Pt Pt S S Pt Pt S S Pt Pt S S Pt Pt S S Pt Pt S S Pt Pt S S Pt Pt S S Pt Pt S S Pt Pt S S Pt Pt S S Pt Pt S S Pt Pt S S Pt Pt S S Pt Pt S S Pt Pt S S Pt Pt S S Pt Pt S S Pt Pt S S Pt Pt S S Pt Pt S S Pt Pt S S Pt Pt S S Pt Pt S S Pt Pt S S Pt Pt S S Pt Pt S S Pt Pt S S Pt Pt S", "substrate_atoms": 80, "positions_from_the_learned_potential_A": [[1.58, 5.58, 7.72], [6.37, 2.4, 7.71], [7.96, 3.99, 9.37], [7.97, 0.02, 9.8], [3.98, 4.0, 9.8], [3.99, 0.01, 10.57], [2.31, 1.67, 12.06], [5.65, 6.31, 12.06], [1.64, 5.63, 12.11], [6.32, 2.35, 12.11], [0.0, 3.99, 13.73], [0.0, 0.0, 14.27], [3.99, 3.99, 14.27], [3.99, 0.0, 14.8], [2.38, 1.6, 16.46], [5.59, 6.37, 16.46], [1.6, 5.59, 16.5], [6.37, 2.38, 16.5], [0.0, 3.99, 18.16], [0.0, 0.0, 18.69], [3.99, 3.99, 18.69], [3.99, 0.0, 19.23], [2.38, 1.6, 20.89], [5.59, 6.37, 20.89], [1.6, 5.59, 20.92], [6.37, 2.38, 20.92], [0.0, 3.99, 22.58], [0.0, 0.0, 23.12], [3.99, 3.99, 23.12], [3.99, 0.0, 23.66], [2.41, 1.69, 25.27], [5.62, 6.31, 25.29], [1.59, 5.57, 25.16], [6.37, 2.3, 25.15], [0.1, 3.89, 26.81], [7.86, 15.87, 27.56], [4.69, 3.85, 27.88], [4.04, 0.07, 27.57], [2.47, 1.78, 29.17], [1.66, 5.61, 28.85], [1.58, 13.55, 7.72], [6.37, 10.37, 7.71], [7.96, 11.96, 9.37], [7.97, 7.99, 9.8], [3.98, 11.97, 9.8], [3.99, 7.98, 10.57], [2.31, 9.65, 12.06], [5.65, 14.28, 12.06], [1.64, 13.6, 12.11], [6.32, 10.32, 12.11], [0.0, 11.96, 13.73], [0.0, 7.97, 14.27], [3.99, 11.96, 14.27], [3.99, 7.97, 14.8], [2.38, 9.57, 16.46], [5.59, 14.34, 16.46], [1.6, 13.56, 16.5], [6.37, 10.36, 16.5], [0.0, 11.96, 18.16], [0.0, 7.97, 18.69], [3.99, 11.96, 18.69], [3.99, 7.97, 19.23], [2.38, 9.57, 20.89], [5.59, 14.34, 20.89], [1.6, 13.56, 20.92], [6.37, 10.36, 20.92], [0.0, 11.96, 22.58], [0.0, 7.97, 23.12], [3.99, 11.96, 23.12], [3.99, 7.97, 23.66], [2.32, 9.52, 25.35], [5.59, 14.28, 25.23], [1.62, 13.6, 25.22], [6.26, 10.24, 25.15], [7.71, 12.02, 26.7], [4.19, 7.95, 28.02], [2.76, 11.73, 28.22], [7.9, 8.05, 28.81], [6.25, 10.57, 29.0], [5.28, 13.88, 28.98], [3.69, 1.71, 52.77], [3.3, 15.47, 52.05], [5.59, 2.67, 52.03], [1.26, 0.5, 51.47], [5.26, 2.52, 49.82], [4.86, 0.32, 49.17], [0.87, 0.32, 49.19], [2.85, 1.31, 48.49], [6.85, 3.33, 46.92], [6.45, 1.13, 46.22], [2.46, 1.13, 46.22], [4.44, 2.12, 45.52], [2.03, 0.92, 43.95], [1.62, 14.66, 43.25], [4.02, 1.9, 43.25], [6.0, 2.9, 42.55], [3.59, 1.69, 40.99], [3.18, 15.44, 40.29], [5.57, 2.68, 40.29], [1.18, 0.49, 39.59], [5.14, 2.47, 38.02], [4.73, 0.28, 37.32], [0.75, 0.27, 37.32], [2.73, 1.27, 36.62], [6.74, 3.29, 35.05], [6.33, 1.1, 34.37], [2.33, 1.08, 34.38], [4.33, 2.07, 33.66], [1.87, 0.87, 32.16], [1.46, 14.63, 31.46], [3.81, 1.91, 31.4], [5.85, 2.87, 30.67], [5.28, 14.46, 52.77], [4.9, 12.28, 52.05], [7.19, 15.42, 52.03], [2.86, 13.25, 51.47], [6.86, 15.27, 49.82], [6.45, 13.08, 49.17], [2.47, 13.08, 49.19], [4.45, 14.07, 48.49], [0.48, 0.14, 46.92], [0.07, 13.89, 46.22], [4.06, 13.88, 46.22], [6.04, 14.88, 45.52], [3.62, 13.67, 43.95], [3.22, 11.47, 43.25], [5.61, 14.66, 43.25], [7.59, 15.65, 42.55], [5.18, 14.45, 40.99], [4.77, 12.25, 40.29], [7.17, 15.43, 40.29], [2.77, 13.24, 39.59], [6.74, 15.22, 38.02], [6.33, 13.03, 37.32], [2.34, 13.02, 37.32], [4.33, 14.02, 36.62], [0.34, 0.08, 35.06], [7.9, 13.83, 34.36], [3.9, 13.85, 34.37], [5.89, 14.85, 33.7], [3.48, 13.65, 32.1], [3.03, 11.44, 31.51], [5.51, 14.61, 31.43], [7.46, 15.65, 30.73], [6.88, 11.27, 52.77], [6.49, 9.09, 52.05], [0.81, 12.23, 52.03], [4.45, 10.06, 51.47], [0.48, 12.08, 49.82], [0.07, 9.89, 49.17], [4.06, 9.89, 49.19], [6.04, 10.88, 48.49], [2.07, 12.89, 46.92], [1.66, 10.7, 46.22], [5.65, 10.69, 46.22], [7.63, 11.69, 45.52], [5.22, 10.48, 43.95], [4.81, 8.29, 43.25], [7.21, 11.47, 43.25], [1.22, 12.46, 42.55], [6.77, 11.26, 40.99], [6.37, 9.06, 40.29], [0.79, 12.25, 40.29], [4.37, 10.05, 39.59], [0.36, 12.04, 38.02], [7.92, 9.84, 37.32], [3.94, 9.84, 37.32], [5.92, 10.83, 36.62], [1.92, 12.83, 35.06], [1.54, 10.64, 34.32], [5.51, 10.65, 34.37], [7.49, 11.65, 33.64], [5.06, 10.45, 32.13], [4.66, 8.25, 31.47], [7.04, 11.38, 31.37], [1.04, 12.44, 30.69], [0.5, 8.08, 52.77], [0.11, 5.9, 52.05], [2.41, 9.04, 52.03], [6.05, 6.87, 51.47], [2.07, 8.89, 49.82], [1.67, 6.7, 49.17], [5.66, 6.7, 49.19], [7.64, 7.69, 48.49], [3.66, 9.7, 46.92], [3.26, 7.51, 46.22], [7.24, 7.5, 46.22], [1.26, 8.5, 45.52], [6.81, 7.29, 43.95], [6.41, 5.1, 43.25], [0.83, 8.28, 43.25], [2.81, 9.28, 42.55], [0.4, 8.07, 40.99], [7.96, 5.88, 40.29], [2.38, 9.06, 40.29], [5.96, 6.87, 39.59], [1.95, 8.85, 38.02], [1.55, 6.65, 37.32], [5.53, 6.65, 37.32], [7.52, 7.64, 36.62], [3.52, 9.64, 35.05], [3.14, 7.45, 34.32], [7.12, 7.46, 34.34], [1.13, 8.45, 33.6], [6.7, 7.27, 32.08], [6.26, 5.07, 31.45], [0.67, 8.28, 31.31], [2.67, 9.27, 30.63], [2.09, 4.9, 52.77], [1.71, 2.71, 52.05], [4.0, 5.85, 52.03], [7.64, 3.68, 51.47], [3.67, 5.71, 49.82], [3.26, 3.51, 49.17], [7.25, 3.51, 49.19], [1.26, 4.5, 48.49], [5.26, 6.51, 46.92], [4.85, 4.32, 46.22], [0.87, 4.31, 46.22], [2.85, 5.31, 45.52], [0.44, 4.1, 43.95], [0.03, 1.91, 43.25], [2.42, 5.09, 43.25], [4.41, 6.09, 42.55], [1.99, 4.88, 40.99], [1.59, 2.69, 40.29], [3.98, 5.87, 40.29], [7.56, 3.68, 39.59], [3.55, 5.66, 38.02], [3.14, 3.46, 37.32], [7.13, 3.46, 37.32], [1.14, 4.45, 36.62], [5.13, 6.47, 35.05], [4.74, 4.27, 34.35], [0.75, 4.28, 34.34], [2.74, 5.25, 33.63], [0.33, 4.11, 32.07], [7.85, 1.89, 31.47], [2.3, 5.17, 31.34], [4.32, 6.08, 30.65]], "relaxed_positions_A": [[1.58, 5.58, 7.72], [6.37, 2.4, 7.71], [7.96, 3.99, 9.37], [7.97, 0.02, 9.8], [3.98, 4.0, 9.8], [3.99, 0.01, 10.57], [2.31, 1.67, 12.06], [5.65, 6.31, 12.06], [1.64, 5.63, 12.11], [6.32, 2.35, 12.11], [0.0, 3.99, 13.73], [0.0, 0.0, 14.27], [3.99, 3.99, 14.27], [3.99, 0.0, 14.8], [2.38, 1.6, 16.46], [5.59, 6.37, 16.46], [1.6, 5.59, 16.5], [6.37, 2.38, 16.5], [0.0, 3.99, 18.16], [0.0, 0.0, 18.69], [3.99, 3.99, 18.69], [3.99, 0.0, 19.23], [2.38, 1.6, 20.89], [5.59, 6.37, 20.89], [1.6, 5.59, 20.92], [6.37, 2.38, 20.92], [0.0, 3.99, 22.58], [0.0, 0.0, 23.12], [3.99, 3.99, 23.12], [3.99, 0.0, 23.66], [2.4, 1.68, 25.28], [5.63, 6.33, 25.3], [1.61, 5.57, 25.19], [6.37, 2.28, 25.17], [0.07, 3.91, 26.81], [7.89, 15.9, 27.55], [4.7, 3.89, 27.88], [4.01, 0.08, 27.56], [2.49, 1.8, 29.19], [1.69, 5.55, 28.86], [1.58, 13.55, 7.72], [6.37, 10.37, 7.71], [7.96, 11.96, 9.37], [7.97, 7.99, 9.8], [3.98, 11.97, 9.8], [3.99, 7.98, 10.57], [2.31, 9.65, 12.06], [5.65, 14.28, 12.06], [1.64, 13.6, 12.11], [6.32, 10.32, 12.11], [0.0, 11.96, 13.73], [0.0, 7.97, 14.27], [3.99, 11.96, 14.27], [3.99, 7.97, 14.8], [2.38, 9.57, 16.46], [5.59, 14.34, 16.46], [1.6, 13.56, 16.5], [6.37, 10.36, 16.5], [0.0, 11.96, 18.16], [0.0, 7.97, 18.69], [3.99, 11.96, 18.69], [3.99, 7.97, 19.23], [2.38, 9.57, 20.89], [5.59, 14.34, 20.89], [1.6, 13.56, 20.92], [6.37, 10.36, 20.92], [0.0, 11.96, 22.58], [0.0, 7.97, 23.12], [3.99, 11.96, 23.12], [3.99, 7.97, 23.66], [2.33, 9.47, 25.38], [5.57, 14.3, 25.26], [1.64, 13.62, 25.25], [6.25, 10.27, 25.25], [7.75, 12.04, 26.78], [4.23, 7.95, 28.05], [2.88, 11.73, 28.19], [7.97, 8.05, 28.81], [6.34, 10.56, 29.05], [5.29, 13.95, 29.0], [3.69, 1.76, 52.8], [3.3, 15.52, 52.09], [5.59, 2.72, 52.07], [1.26, 0.55, 51.51], [5.26, 2.57, 49.86], [4.86, 0.38, 49.21], [0.87, 0.38, 49.22], [2.85, 1.37, 48.52], [6.85, 3.38, 46.96], [6.44, 1.18, 46.26], [2.46, 1.18, 46.26], [4.44, 2.18, 45.56], [2.03, 0.97, 43.99], [1.62, 14.72, 43.29], [4.01, 1.96, 43.29], [6.0, 2.95, 42.59], [3.58, 1.75, 41.02], [3.18, 15.49, 40.32], [5.57, 2.73, 40.32], [1.18, 0.54, 39.62], [5.14, 2.52, 38.06], [4.73, 0.33, 37.36], [0.75, 0.32, 37.36], [2.73, 1.32, 36.66], [6.74, 3.33, 35.08], [6.33, 1.13, 34.4], [2.34, 1.11, 34.41], [4.34, 2.11, 33.68], [1.87, 0.9, 32.2], [1.47, 14.64, 31.52], [3.81, 1.92, 31.42], [5.85, 2.88, 30.68], [5.28, 14.51, 52.8], [4.89, 12.33, 52.09], [7.19, 15.47, 52.07], [2.86, 13.3, 51.51], [6.85, 15.32, 49.86], [6.45, 13.13, 49.21], [2.47, 13.13, 49.22], [4.45, 14.12, 48.52], [0.47, 0.19, 46.96], [0.07, 13.94, 46.26], [4.05, 13.93, 46.26], [6.04, 14.93, 45.56], [3.62, 13.72, 43.99], [3.22, 11.53, 43.29], [5.61, 14.71, 43.29], [7.59, 15.71, 42.59], [5.18, 14.5, 41.02], [4.77, 12.31, 40.32], [7.16, 15.49, 40.32], [2.77, 13.3, 39.62], [6.73, 15.28, 38.06], [6.33, 13.08, 37.36], [2.34, 13.08, 37.36], [4.33, 14.07, 36.66], [0.35, 0.12, 35.1], [7.91, 13.88, 34.39], [3.92, 13.87, 34.4], [5.9, 14.88, 33.72], [3.5, 13.67, 32.14], [3.05, 11.46, 31.52], [5.53, 14.64, 31.44], [7.48, 15.67, 30.75], [6.87, 11.33, 52.8], [6.49, 9.14, 52.09], [0.81, 12.28, 52.07], [4.45, 10.11, 51.51], [0.48, 12.14, 49.86], [0.07, 9.94, 49.21], [4.06, 9.94, 49.22], [6.04, 10.93, 48.52], [2.07, 12.94, 46.96], [1.66, 10.75, 46.26], [5.65, 10.74, 46.26], [7.63, 11.74, 45.56], [5.22, 10.53, 43.99], [4.81, 8.34, 43.29], [7.2, 11.52, 43.29], [1.22, 12.52, 42.59], [6.77, 11.31, 41.02], [6.37, 9.12, 40.32], [0.79, 12.3, 40.32], [4.37, 10.11, 39.62], [0.36, 12.09, 38.06], [7.92, 9.89, 37.36], [3.94, 9.89, 37.36], [5.92, 10.88, 36.66], [1.93, 12.87, 35.09], [1.54, 10.68, 34.36], [5.52, 10.69, 34.39], [7.51, 11.69, 33.66], [5.08, 10.47, 32.16], [4.66, 8.27, 31.5], [7.07, 11.4, 31.38], [1.08, 12.47, 30.69], [0.5, 8.14, 52.8], [0.11, 5.95, 52.09], [2.4, 9.1, 52.07], [6.04, 6.92, 51.51], [2.07, 8.95, 49.86], [1.67, 6.75, 49.21], [5.65, 6.75, 49.22], [7.63, 7.74, 48.52], [3.66, 9.76, 46.96], [3.26, 7.56, 46.26], [7.24, 7.56, 46.26], [1.25, 8.55, 45.56], [6.81, 7.34, 43.99], [6.41, 5.15, 43.29], [0.83, 8.33, 43.29], [2.81, 9.33, 42.59], [0.4, 8.12, 41.02], [7.96, 5.93, 40.32], [2.38, 9.11, 40.32], [5.96, 6.92, 39.62], [1.95, 8.9, 38.06], [1.54, 6.71, 37.36], [5.53, 6.7, 37.36], [7.51, 7.7, 36.66], [3.53, 9.68, 35.08], [3.14, 7.49, 34.35], [7.13, 7.5, 34.37], [1.14, 8.49, 33.62], [6.7, 7.29, 32.11], [6.25, 5.07, 31.49], [0.68, 8.31, 31.32], [2.69, 9.3, 30.64], [2.09, 4.95, 52.8], [1.71, 2.77, 52.09], [4.0, 5.91, 52.07], [7.64, 3.74, 51.51], [3.67, 5.76, 49.86], [3.26, 3.56, 49.21], [7.25, 3.56, 49.22], [1.26, 4.56, 48.52], [5.26, 6.57, 46.96], [4.85, 4.37, 46.26], [0.87, 4.37, 46.26], [2.85, 5.36, 45.56], [0.43, 4.16, 43.99], [0.03, 1.96, 43.29], [2.42, 5.14, 43.29], [4.4, 6.14, 42.59], [1.99, 4.93, 41.02], [1.58, 2.74, 40.32], [3.98, 5.92, 40.32], [7.55, 3.73, 39.62], [3.54, 5.71, 38.06], [3.14, 3.52, 37.36], [7.13, 3.51, 37.36], [1.14, 4.51, 36.66], [5.14, 6.5, 35.08], [4.74, 4.31, 34.37], [0.75, 4.33, 34.37], [2.75, 5.29, 33.65], [0.32, 4.13, 32.1], [7.84, 1.9, 31.53], [2.29, 5.18, 31.35], [4.32, 6.09, 30.67]], "largest_force_eV_per_A": 0.033}, "notes_on_the_results": {"warnings": ["The slab of BaTe₃ carries a field, by which its levels are put 0.20 eV higher at the interface than in its middle. The values are less sure for that.", "BaTe₃'s bare levels, and so the dipole, are those of its partly filled plane, and may be far from a real surface's. So may the line-up, where the crystals hardly bond.", "The joined cell has next to no gap in r²SCAN, so the offsets depend on how the states there are filled.", "The joined cell has rearranged, moving an atom of Te in BaTe₃ by 4.2 Å, and another search could end elsewhere."]}, "run_times": ["structure search with the learned potential PET-MAD and D3 (240 atoms): 563 s on 16 vCPUs (AMD EPYC).", "r²SCAN+rVV10 potentials and edges of a bulk crystal in our DFT code, 2 runs (4 to 8 atoms): 6 to 8 s each on 16 vCPUs (AMD EPYC, Intel Xeon).", "HSE06 band edges of a bulk crystal in our DFT code, 2 runs (4 to 8 atoms): 8 to 32 s each on 16 vCPUs (Intel Xeon).", "r²SCAN+rVV10 relaxation of a slab in our DFT code, 3 runs (80 to 240 atoms): 129 to 2,866 s each on 16 vCPUs (AMD EPYC, Intel Xeon).", "r²SCAN+rVV10 single point of a slab in our DFT code (240 atoms): 374 s on 60 vCPUs (Intel Xeon).", "r²SCAN+rVV10 single point of a slab in our DFT code, 2 runs (80 to 160 atoms): 167 to 227 s each on 16 vCPUs (Intel Xeon)."]}